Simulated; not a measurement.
{"property": "binding of a point defect to a dislocation", "host": "Nb", "host_structure": "bcc", "dislocation": "1/2⟨111⟩ screw dislocation", "burgers_vector": "1/2⟨111⟩, 2.83 Å long", "line": "⟨111⟩", "defect": "interstitial O", "series": ["Interstitials at the 1/2⟨111⟩ screw dislocation in Nb, by defect", "Interstitial O at the dislocations of Nb, by dislocation", "Interstitial O at the 1/2⟨111⟩ screw dislocation in bcc elements, by host"], "definition": "The defect's energy in the perfect crystal less that at its best place found at the core, each over the same cell without it, so that a positive value means attraction. The defect is defined by the atoms added and removed, and may take any shape.", "cell": "A periodic cell of 405 atoms, 8.5 Å long along the line, has two straight dislocations of opposite sign. Each lies 20 Å from the nearest other, and the cell was strained to cancel its mean normal stresses across the line, which leaves shear stresses of up to 0.1 GPa. One dislocation takes the defect.", "method": "Plane-wave PAW DFT in our DFT code, at 0 K, with no vibrations or spin–orbit coupling. Every run has a cutoff of 330 eV (the middle of its fade, and below the program's default for many elements) and Gaussian smearing of 0.25 eV. PBEsol relaxed the structures, at its own lattice. The values in r²SCAN and RPBE are single points on those, scaled to each one's own volume. Each supercell's energy follows our DFT code's search for lower electronic states, magnetic ones included. The reference is a perfect supercell of 216 atoms with the same length along the line. Forces are under 0.02 eV/Å, with the atoms over 11 Å across the line from the defect held, on a 1×1×2 k-mesh that is shifted by a quarter step. Half-shifted meshes of 2×2×7 and 3×3×7 in the two cells, run from the same moments with no new search, change PBEsol's binding by +0.05 eV, which is added to each method's value. They also decide between places within 0.08 eV.", "search": "At the core the learned potential PET-MAD made 85 relaxations, from unlike hollows and other places and from random leaps. DFT relaxed 4 structures: the lowest of those. The perfect crystal was searched likewise, with 1 in DFT.", "known_errors": "This kind of calculation narrowly missed its check against measurements. r²SCAN gave 9 of 13 bindings within a factor of 1.5 (median error 18%), while H in Al, N in Fe, O in Ta and Ag in Al were 36 to 70% too weak. Differences between like cases had 13 of 16 signs right, but a median error of 53%, where 50% was allowed. That covers only the hosts Al, Fe, Ni, Cu, Ag, Ta and W. In a test with embedded-atom potentials, this cell bound a vacancy 1% more strongly in W and 7% more strongly in Fe than a cell over twice as wide. In 5 DFT repeats, a line at least half as long again changed the binding by 0.015 eV (3%) on average. In 11 random cases, a search twice as wide and from another seed changed none by over 0.03 eV (3%). On nine bindings in Al, Cu, Mo and W, eight of them in smaller cells, r²SCAN in VASP differed by 0.012 eV (2%) on average, and by at most 0.035 eV (9%). On 27 in Al, Nb and Ta it differed by 0.029 eV (4%) on average, and most for Fe, whose moments differed too: by 0.12 eV (14%) in Ta, and by 0.23 eV in Nb, where our DFT code found no binding. In 58 tests of r²SCAN, PBEsol and RPBE on small cells, these settings gave forces within 0.5% of those at 600 eV with the default cores.", "binding_energy_eV": {"PBEsol": 0.11, "r²SCAN": 0.08, "RPBE": 0.12}, "agreement": "All find attraction. They span 0.04 eV, or 39% of their mean size.", "by_place": {"about": "PBEsol's binding at each unlike place that it relaxed, on the relaxations' mesh, plus the finer meshes' change of the best place's binding. So the other rows can be 0.1 eV off.", "columns": ["x from the core's middle (Å)", "y", "the clean site's volume (% over the crystal's)", "nearest atoms", "binding (eV)"], "rows": [[-3.2, -1.7, 1.1, "6 Nb at 2.07–2.27 Å", 0.11], [-1.9, 0.5, 1.8, "6 Nb at 2.09–2.35 Å", -0.04], [-3.2, 2.9, 0.3, "6 Nb at 2.05–2.29 Å", -0.14]]}, "structures_in_PBEsol": {"about": "Of the main states. Atoms are given in Å from the guest, with z along the line, and at the core y normal to {110}. The crystal's nearest neighbours are 2.83 Å apart. An interstitial's clean site is the six nearest atoms of the clean cell. A Löwdin charge depends on its basis, and suits only a comparison of the two places.", "clean_core": {"atoms_unlike_the_crystal's_by_common_neighbour_analysis_in_2.83_ang_of_line": {"other": 3}}, "at_the_core": {"ang_from_the_core's_middle": 3.7, "clean_site's_Voronoi_volume_percent_over_the_crystal's": 1.1, "nearest_atoms": "6 Nb at 2.07–2.27 Å", "host_atoms_that_moved_over_0.3_bonds": 0, "Lowdin_charge_e": -0.53, "moment_added_to_the_cell_muB": 0.0, "atoms": ["O 0.00 0.00 0.00", "Nb 0.79 -1.38 1.33", "Nb -0.78 1.38 -1.33", "Nb -0.68 1.16 1.71", "Nb 0.65 -1.18 -1.71", "Nb 1.94 1.09 0.00", "Nb -1.98 -1.09 0.00", "Nb -0.71 -3.45 -0.76", "Nb 0.69 3.52 0.43", "Nb -3.35 1.22 0.75", "Nb 3.41 -1.21 -0.44", "Nb 2.01 1.15 -2.84", "Nb 2.03 1.11 2.85", "Nb -2.06 -1.15 2.84", "Nb -2.07 -1.12 -2.85", "Nb 2.07 -3.52 0.38", "Nb -1.98 3.58 -0.38", "Nb -0.72 -3.50 2.11", "Nb -3.40 1.23 -2.11", "Nb 0.67 -1.20 4.00", "Nb -0.69 1.19 -4.01"]}, "in_the_perfect_crystal": {"nearest_atoms": "6 Nb at 2.03–2.25 Å", "host_atoms_that_moved_over_0.3_bonds": 0, "Lowdin_charge_e": -0.52, "moment_added_to_the_cell_muB": 0.0, "atoms": ["O 0.00 0.00 0.00", "Nb 0.82 1.43 1.18", "Nb -0.82 -1.43 -1.18", "Nb 0.65 1.13 -1.82", "Nb -0.65 -1.13 1.82", "Nb 1.95 -1.13 0.00", "Nb -1.95 1.13 0.00", "Nb 2.02 -1.14 2.84", "Nb 2.00 -1.18 -2.84", "Nb -2.00 1.18 2.84", "Nb -2.02 1.14 -2.84", "Nb 3.35 1.17 -0.92", "Nb -3.35 -1.17 0.92", "Nb -0.67 3.49 -0.91", "Nb 0.67 -3.49 0.91", "Nb -2.05 -3.55 -0.03", "Nb 2.05 3.55 0.03", "Nb -0.69 -1.19 -3.87", "Nb 0.69 1.19 3.87", "Nb 3.41 1.19 1.95", "Nb -3.41 -1.19 -1.95", "Nb -0.68 3.55 1.95", "Nb 0.68 -3.55 -1.95"]}}, "run_times": ["PBEsol relaxation of the host alone in the dipole's cell, with a search for lower electronic states, in our DFT code (405 atoms): 86 s on one H200.", "a search of a defect's sites and shapes, with the learned potential PET-MAD, 2 runs (216 to 405 atoms): 195 to 397 s each on 16 vCPUs (AMD EPYC, Intel Xeon).", "PBEsol relaxation of the defect in the dipole's cell, with a search for lower electronic states, in our DFT code, 4 runs (406 atoms): 79 to 91 s each on one H100.", "PBEsol single point of the host alone in the dipole's cell, on a finer mesh, in our DFT code (405 atoms): 27 s on one H200.", "PBEsol single point of the defect in the dipole's cell, on a finer mesh, in our DFT code (406 atoms): 31 s on one H100.", "r²SCAN single point of the defect in the dipole's cell, with a search for lower electronic states, in our DFT code (406 atoms): 127 s on one H100.", "r²SCAN single point of the host alone in the dipole's cell, with a search for lower electronic states, in our DFT code (405 atoms): 124 s on one H100.", "RPBE single point of the defect in the dipole's cell, with a search for lower electronic states, in our DFT code (406 atoms): 70 s on one H100.", "RPBE single point of the host alone in the dipole's cell, with a search for lower electronic states, in our DFT code (405 atoms): 76 s on one H200.", "PBEsol relaxation of the host alone in the perfect supercell, with a search for lower electronic states, in our DFT code (216 atoms): 707 s on 16 vCPUs (AMD EPYC).", "PBEsol relaxation of the defect in the perfect supercell, with a search for lower electronic states, in our DFT code (217 atoms): 29 s on one H100.", "PBEsol single point of the host alone in the perfect supercell, on a finer mesh, in our DFT code (216 atoms): 22 s on one H200.", "PBEsol single point of the defect in the perfect supercell, on a finer mesh, in our DFT code (217 atoms): 20 s on one H100.", "r²SCAN single point of the defect in the perfect supercell, with a search for lower electronic states, in our DFT code (217 atoms): 41 s on one H100.", "r²SCAN single point of the host alone in the perfect supercell, with a search for lower electronic states, in our DFT code (216 atoms): 1,597 s on 16 vCPUs (AMD EPYC).", "RPBE single point of the defect in the perfect supercell, with a search for lower electronic states, in our DFT code (217 atoms): 26 s on one H100.", "RPBE single point of the host alone in the perfect supercell, with a search for lower electronic states, in our DFT code (216 atoms): 891 s on 16 vCPUs (AMD EPYC)."]}